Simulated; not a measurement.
{"film": "amorphous In–Ga–Zn oxide (In:Ga:Zn = 2:1:1)", "defect": "one added Cl", "series": "Added Cl atoms in amorphous In–Ga–Zn oxide (In:Ga:Zn = 2:1:1), from site to site", "method": "Plane-wave PAW DFT in our DFT code, at the one k-point (¼, ¼, ¼) and at the film's own fixed lattice. r²SCAN found the structures, with the middle of a smooth cutoff at 330 eV in the searches and then at 540 eV. HSE06, DD-PBE0 and HISS are single points at those structures, at 510 eV. DD-PBE0 has 1/ε∞ = 0.267 of exact exchange, by the film's calculated ε∞, and HISS is a double range-separated hybrid. An even number of electrons was relaxed without spin, and then tested for a lower magnetic state in r²SCAN, but not in the hybrids. \"HSE06, relaxed\" is no single point, but has each structure converged again in HSE06. At each charge DFT relaxed starting structures about the site. Where a first round of those gave a form of the wanted sort, with an even number of electrons, a learned potential proposed more. The lowest form of that sort was taken, which needn't be the lowest in the cell. Where hops were searched, it then settled, step by step, into any lower minimum that it reaches with its charge kept, either over less than 0.2 eV or, if that minimum is no hop away, by a way no higher than its lowest hop. The film wasn't annealed about it. Only the ion Cl⁻ was searched, between the film's atoms or in the place of an O that it pushes out. The first starts lay within about 3.5 Å of the chosen O, and were followed wherever they relaxed to. A hop moves the defect by over 1.5 Å, or changes which anions are bonded to each other. It keeps its charge all the way, and in r²SCAN has a barrier back of at least 0.15 eV. Ways on which the charge leaves for a band weren't aimed at, and don't count. A move of under 2.5 Å counts only if the ion both loses a metal and gains one. Changing places with an O was hardly searched. A hop may only cross the void that it's in, and leaving that can take several times as much, so the lowest doesn't show how mobile it is. A hop's barrier is r²SCAN's highest saddle over the start, with no zero-point energy or correction for images. Where it has several, those within 0.1 eV of that one were tested too, and some lower ones, as where its prefactor is large. Its rate adds the waiting time over any of them that lengthens the wait by a quarter or more in some method. An untested one may still be the slowest. A rate is along that one way, and counts no time in any minimum but the start. A hop's end may fall further. A single hop may be undone, so these aren't the activation energies of diffusion. Climbing-image nudged elastic bands (NEBs) ran towards the likeliest neighbouring minima. A saddle was sought at each hump, and any that converged was relaxed down both sides, until saddles, or NEBs with no hump, joined the two ends, or a few rounds had run. The lowest hops found are given, with each sort of end in turn. Rates are from harmonic transition-state theory with quantum modes and no thermal expansion, times Skodje and Truhlar's tunnelling factor for a parabolic barrier. A prefactor is one saddle's rate divided by exp(−barrier/kT), so it includes the zero-point energy, which the barrier leaves out. Every method's rate has r²SCAN's prefactor, in which any other mode within 15 cm⁻¹ of zero counts as 15. The modes are the whole cell's, at the lower cutoff. Structures and charges are r²SCAN's. A way that was still unjoined after a few rounds of NEBs was dropped, unless those put it under every joined hop, in which case more were run. In, Ga and Zn count as bonded to O, F or N within 2.65, 2.35 and 2.5 Å, and to Cl within 0.35 more. Two anions are bonded within 2.1 Å, or 2.3 with Cl. A metal's count of O leaves out an added O₂. Its bond to O is broken or made if it passes that length by 0.15 Å on both sides.", "film's_making": "The film is modelled by 8 cubic, periodic and stoichiometric cells of 171 atoms, with no surface and no hydrogen of their own. A learned potential cooled each from a melt, at 10 K/ps from 1,900 to 700 K, at no pressure. r²SCAN relaxed the cells to zero pressure, though a cube keeps a shear stress of about 1 GPa, and aged them: it put a vacancy (neutral, and +2) or a proton at each O, or a hydride beside each metal atom, relaxed, undid that and relaxed again, and kept any form that was over 0.04 eV lower with no O–O or metal–metal bond. A wider search can still find lower ones. A sputtered or ALD film isn't made so, and its structure may differ.", "known_errors": "At 14 sites of seven such defects in two compositions, r²SCAN's search was repeated with about twice the starts and paths. Two, of F and Cl in an O's place, found lower starts and hadn't ended. Of the others' 14 lowest barriers, eight stayed within 0.05 eV, and six fell, by 3 to 23%, so a lower hop is often missed. Converged again in cells four times as large, in r²SCAN at the lower cutoff, 13 barriers moved by 0.06 eV (root mean square; 4% of their mean), and one of them by about 20%. Another, which moves 26 atoms, didn't converge there. At the same structures, 94 r²SCAN barriers, none of them O₂'s, differed in VASP by 0.05 eV (root mean square; 4% of their mean), and the oxide ion's by 9%. Against the RPA at the same structures, 131 barriers of F, Cl, N₂ and the oxide ion differed by 8% in r²SCAN, 4% in HSE06, 5% in DD-PBE0 and 14% in HISS (root mean squares, over their mean of 1.3 eV). These defects' prefactors weren't tested, and nor was the harmonic approximation.", "lab_check": "We know of no measured barrier or rate that is surely this defect's, so these values are unchecked.", "cell": {"atoms": "In36 Ga18 Zn18 O99", "side_Å": 12.94, "film's_density_g/cm³": 6.1}, "site": "cell 8, site 147, an O that was chosen at random, apart from its cell's others", "charges": [{"charge": "−1", "start": {"it_is": "a chloride ion", "its_anions": [{"atom": "Cl", "its_metals_(and_how_many_O_each_has)": "Zn at 2.33 Å (4 O), Zn at 2.60 Å (4 O)", "Bader_charge_e": -0.67}]}, "search": "21 relaxations at neighbouring places, 34 NEBs and 11 saddles, some of which may be the same", "hops": [{"hop": "Cl moves to another place", "its_move_Å": 1.54, "its_metals": {"kept": "none", "lost": "Zn2", "gained": "GaZn"}, "saddles_on_the_way": 1, "film's_change": {"furthest_move": "Cl by 1.54 Å", "move_over_0.5_Å": "1 Cl, 3 O and 1 Ga", "bonds_broken": "1 In–O, 2 Ga–O and 1 Zn–O", "bonds_made": "1 Ga–O and 1 Zn–O"}, "saddle": {"its_unstable_mode_moves_most": "O", "its_anions": [{"atom": "Cl", "its_metals_(and_how_many_O_each_has)": "Ga at 2.33 Å (4 O)", "Bader_charge_e": -0.66}], "moving_O's_metals": "Zn at 1.90 Å (4 O), In at 2.08 Å (6 O), Ga at 2.31 Å (4 O)", "atoms_within_3.5_Å_of_the_moving_O_xyz": "O 0.00 0.00 0.00; Zn 1.44 1.24 0.18; In -0.96 -0.37 -1.81; Ga -0.11 -2.28 0.37; O -1.78 -1.88 -0.46; In -0.11 0.16 2.65; Zn -1.18 2.34 -0.50; O -2.51 0.91 -0.84; Cl 2.15 -1.84 0.06; O -0.47 -1.95 2.19; O 1.53 1.37 2.15; O -2.11 0.67 2.10; O 0.56 3.03 -0.06; In -3.20 -0.46 0.68; O 0.97 0.14 -3.30; O 2.78 1.62 -1.25", "imaginary_wavenumber_cm⁻¹": 98}, "end": {"it_is": "a chloride ion", "its_anions": [{"atom": "Cl", "its_metals_(and_how_many_O_each_has)": "Ga at 2.27 Å (3 O), Zn at 2.83 Å (4 O)", "Bader_charge_e": -0.66}]}, "end_over_the_start_eV": {"r²SCAN": -0.08, "HSE06": -0.16, "DD-PBE0": -0.19, "HISS": -0.39, "HSE06, relaxed": -0.17}, "barrier_eV": {"r²SCAN": 0.61, "HSE06": 0.64, "DD-PBE0": 0.64, "HISS": 0.63, "HSE06, relaxed": 0.63}, "barrier's_range_across_methods": {"eV": 0.03, "percent_of_their_mean": 4}, "zero-point_change_eV": -0.01, "rates": {"100 °C": {"prefactor_THz": 19.0, "log10_of_the_rate_per_second": {"r²SCAN": 5.0, "HSE06": 4.6, "DD-PBE0": 4.7, "HISS": 4.7, "HSE06, relaxed": 4.7}, "range_in_decades": 0.3}, "250 °C": {"prefactor_THz": 19.0, "log10_of_the_rate_per_second": {"r²SCAN": 7.4, "HSE06": 7.1, "DD-PBE0": 7.1, "HISS": 7.2, "HSE06, relaxed": 7.2}, "range_in_decades": 0.2}, "400 °C": {"prefactor_THz": 20.0, "log10_of_the_rate_per_second": {"r²SCAN": 8.7, "HSE06": 8.5, "DD-PBE0": 8.5, "HISS": 8.6, "HSE06, relaxed": 8.5}, "range_in_decades": 0.2}}}, {"hop": "Cl moves to another place", "its_move_Å": 1.62, "its_metals": {"kept": "Zn", "lost": "Zn", "gained": "Zn2"}, "saddles_on_the_way": 1, "film's_change": {"furthest_move": "O by 1.89 Å", "move_over_0.5_Å": "3 O, 1 Cl, 1 Zn and 1 Ga", "bonds_broken": "2 In–O, 1 Ga–O and 3 Zn–O", "bonds_made": "1 In–O, 3 Ga–O and 1 Zn–O"}, "saddle": {"its_unstable_mode_moves_most": "O", "its_anions": [{"atom": "Cl", "its_metals_(and_how_many_O_each_has)": "Zn at 2.44 Å (4 O), Zn at 2.53 Å (4 O), Zn at 2.56 Å (4 O)", "Bader_charge_e": -0.66}], "moving_O's_metals": "Ga at 1.85 Å (5 O), Zn at 1.85 Å (4 O), Zn at 2.07 Å (4 O)", "atoms_within_3.5_Å_of_the_moving_O_xyz": "O 0.00 0.00 0.00; Ga 0.80 -1.50 -0.71; Zn -0.59 1.42 1.04; Zn -1.27 0.19 -1.63; Ga 1.73 1.46 -0.77; O 0.02 1.66 -1.94; O 2.28 -0.34 -1.14; O 0.00 -1.26 -2.42; O 0.63 2.84 0.11; Cl -2.54 -1.57 -0.51; O -1.04 -1.27 2.56; O 0.74 -2.90 0.55; O 0.61 1.61 2.70; Zn -2.72 -0.61 1.82; O -2.21 1.50 2.06; O 2.90 1.78 0.78", "imaginary_wavenumber_cm⁻¹": 101}, "end": {"it_is": "a chloride ion", "its_anions": [{"atom": "Cl", "its_metals_(and_how_many_O_each_has)": "Zn at 2.32 Å (3 O), Zn at 2.42 Å (3 O), Zn at 2.70 Å (4 O)", "Bader_charge_e": -0.65}]}, "end_over_the_start_eV": {"r²SCAN": 0.36, "HSE06": 0.38, "DD-PBE0": 0.38, "HISS": 0.39, "HSE06, relaxed": 0.38}, "barrier_eV": {"r²SCAN": 0.77, "HSE06": 0.74, "DD-PBE0": 0.73, "HISS": 0.7, "HSE06, relaxed": 0.74}, "barrier's_range_across_methods": {"eV": 0.07, "percent_of_their_mean": 10}, "zero-point_change_eV": 0.0, "rates": {"100 °C": {"prefactor_THz": 13.0, "log10_of_the_rate_per_second": {"r²SCAN": 2.7, "HSE06": 3.1, "DD-PBE0": 3.2, "HISS": 3.6, "HSE06, relaxed": 3.1}, "range_in_decades": 1.0}, "250 °C": {"prefactor_THz": 14.0, "log10_of_the_rate_per_second": {"r²SCAN": 5.7, "HSE06": 6.0, "DD-PBE0": 6.1, "HISS": 6.4, "HSE06, relaxed": 6.0}, "range_in_decades": 0.7}, "400 °C": {"prefactor_THz": 14.0, "log10_of_the_rate_per_second": {"r²SCAN": 7.4, "HSE06": 7.6, "DD-PBE0": 7.7, "HISS": 7.9, "HSE06, relaxed": 7.6}, "range_in_decades": 0.5}}}], "barriers_of_the_other_hops_that_were_found,_in_r²SCAN_at_the_lower_cutoff_eV": [2.35, 2.55]}], "note_on_the_runs": "A run of rough relaxations has up to four, with the time of all and the steps of the longest.", "run_times": ["rough r²SCAN relaxations of a search, in our DFT code, 6 runs (172 atoms): 126 to 1,538 s each on 4 vCPUs (AMD EPYC, Intel Xeon).", "rough r²SCAN bands, with their saddles and descents, in our DFT code, 34 runs (172 atoms): 279 to 3,723 s each on 4 vCPUs (AMD EPYC, Intel Xeon).", "r²SCAN saddle search and single point, in our DFT code, 2 runs (172 atoms): 183 to 231 s each on 8 vCPUs (AMD EPYC).", "single points in HSE06, DD-PBE0, HISS, with the search for lower states, in our DFT code, 4 runs (172 atoms): 52 to 92 s each on one H100.", "HSE06 saddle search and single point, in our DFT code, 2 runs (172 atoms): 30 to 39 s each on one H100.", "r²SCAN relaxation and single point, in our DFT code, 2 runs (172 atoms): 153 to 217 s each on 8 vCPUs (AMD EPYC).", "HSE06 relaxation and single point, in our DFT code, 2 runs (172 atoms): 25 to 30 s each on one H100.", "the whole cell's rough r²SCAN force constants, by finite differences, in our DFT code, 3 runs (172 atoms): 207 to 225 s each on one H100."]}